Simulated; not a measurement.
{"material": "I4/mmm Pt₂Si(101) on Pnma GeS(100)", "family": "metals on semiconductors and insulators", "design": {"substrate": "GeS", "film": "Pt2Si", "fit": 1}, "method": "One abrupt interface between two stoichiometric slabs in vacuum, at 0 K, with the film strained to the substrate. Each crystal was relaxed beforehand in r²SCAN+rVV10 in VASP. The learned potential PET-MAD ranked its faces and endings, and with D3 chose the arrangement, and but for a ferromagnet set the film's thinning and inner displacements and each slab's far face, which DFT holds as they are. r²SCAN+rVV10 in our DFT code (PAW, 480 eV, dipole correction) relaxed up to 6 Å on each side of the interface, and the same atoms of each slab alone, for up to three pairs of endings. The values are those of the pair with the highest work of separation less what its two cuts cost in the potential. Band edges are those of the unstrained bulk crystals in HSE06, plus any spin–orbit shift from r²SCAN in VASP, lined up by the atoms' potentials in each slab's middle, and followed to the interface along any field there.", "check_against_measurements": {"summary": "The barriers were compared with published measurements on 249 pairs, whatever face was measured and with a pair's two barriers related by its measured gap, and were 0.45 eV off for electrons and 0.53 for holes (root mean square), with the largest misses on wide gaps. Their differences between two substrates under one metal beat predicting none, though for electrons only narrowly without the gaps of over 5 eV, but those between two metals on one substrate didn't: they were 0.44 eV off against 0.38, though 70% of those measured at 0.2 eV or more had the right sign. The works were compared with those of 62 pairs, mostly from liquid drops on ceramics or glass and then raised by 28% (the median by which the solid metals' calculated surface energies exceed their liquids' measured surface tensions), and were 0.76 J/m² too high on average, most of all on nitrides, SiC and diamond, and their differences were worse than predicting none (1.04 against 0.54 J/m²). The dipole is unchecked. Where two metals' barriers were calculated to differ by 0.65 eV or more, the measured difference was typically a third of that, so a ranking of metals is the calculation's, and may not hold in real contacts. The 25 electron barriers that were calculated at 0.6 eV or less, with 1.5 eV or more for holes, were 0.5 eV too low on average. About a fifth of the library was added after this comparison: most of its magnets, ordered alloys and semimetals, every crystal of over 24 atoms, and those with Pr, Nd or a noble gas. Eleven electron barriers with those metals, seven of them Cr's, were then 0.77 eV off, or 0.43 without Cr on BN, which was 2.2 eV too low. Three more were stopped unfinished.", "properties": {"electron barrier": {"bar": "missed, with an error in a change of substrate of 0.63 eV, against a bar of 0.40 and 1.31 for predicting no change", "least_change_taken_as_resolved": "0.65 eV"}, "hole barrier": {"bar": "missed, with an error in a change of substrate of 0.80 eV, against a bar of 0.40 and 1.71 for predicting no change", "least_change_taken_as_resolved": "0.8 eV"}}, "failed": {"a barrier's change between two metals on one substrate": "an error of 0.44 eV, against a bar of 0.40 and 0.38 for predicting no change", "work of separation": "an error in a change of 1.04 J/m², against a bar of 0.45 and 0.54 for predicting no change"}}, "known_limit": "Against measurements of liquid metals on crystals with a gap, this method's works of separation did worse than predicting no change. They are those of ideal, clean faces, and can be many times the measured ones, above all on diamond, SiC and nitrides.", "warnings": ["Nothing tests whether the two crystals would react, or whether this interface could be grown. Other faces, endings or oxygen contents can give very different values."], "substrate": {"formula": "GeS", "space_group": "Pnma", "lattice_lengths_A": [10.519, 3.602, 4.409], "face": "(100)", "cells_in_the_ending": 1, "outer_planes_before_relaxing": "GeS, GeS at 2.5 Å", "hse06_gap_eV": 1.69, "spin_orbit_coupling_included": true, "bare_ionisation_energy_eV": 5.16, "bare_electron_affinity_eV": 3.47}, "film": {"formula": "Pt2Si", "space_group": "I4/mmm", "lattice_lengths_A": [3.938, 3.938, 5.954], "face": "(101)", "cells_in_the_ending": 1, "outer_planes_before_relaxing": "Pt, Si at 0.8 Å, Pt at 1.6 Å", "bare_work_function_eV": 4.98}, "fit": "7 cells of Pt₂Si(101) on 6 of GeS(100), with [10-1] along [010], in 95.3 Å² and 204 atoms; the film is strained by +0.9% and −4.0% in the plane and +2.4% along its normal", "values": {"electron_barrier_eV": 0.97, "hole_barrier_eV": 0.72, "work_of_separation_J_per_m2": 1.13, "shortest_distance_across_A": 2.41, "interface_dipole_eV": 0.55}, "standard_errors": {}, "definitions": {"electron_barrier_eV": "The substrate's conduction edge less the Fermi level.", "hole_barrier_eV": "The Fermi level less the substrate's valence edge.", "work_of_separation_J_per_m2": "The energy to part the interface into two relaxed slabs, with the film still strained.", "shortest_distance_across_A": "The shortest distance between an atom of the substrate and one of the film.", "interface_dipole_eV": "How far joining raises the film's levels against the substrate's, from where a common vacuum level puts them."}, "search": ["the learned potential PET-MAD, with D3's dispersion, relaxed 32 placings, and has a work of separation of 1.22 J/m² for this one", "GeS ends, before relaxing and in one cell of its face, in GeS, GeS at 2.5 Å", "Pt₂Si ends, before relaxing and in one cell of its face, in Pt, Si at 0.8 Å, Pt at 1.6 Å"], "other_endings": [], "bonding": "shortest distance across 2.41 Å (Pt–Ge, the film's atom first); contacts within 1.17 times their covalent radii and 0.7 Å of both atoms' shortest: Pt–Ge 6.3 per nm² at 2.41–2.71 Å", "structure": {"cell_A": [[-7.204, 0.0, 0.0], [-3.602, -13.228, 0.0], [0.0, 0.0, 51.2]], "symbols": "Ge S S Ge Ge S S Ge Ge S S Ge Ge S S Ge Ge S S Ge Ge S S Ge Ge S S Ge Ge S S Ge Ge S S Ge Ge S S Ge Ge S S Ge Ge S S Ge Ge S S Ge Ge S S Ge Ge S S Ge Ge S S Ge Ge S S Ge Ge S S Ge Ge S S Ge Ge S S Ge Ge S S Ge Ge S S Ge Ge S S Ge Ge S S Ge Ge S S Ge Ge S S Ge Ge S S Ge Ge S S Ge Ge S S Ge Ge S S Ge Pt Si Pt Pt Si Pt Pt Si Pt Pt Si Pt Pt Si Pt Pt Si Pt Pt Si Pt Pt Si Pt Pt Si Pt Pt Si Pt Pt Si Pt Pt Si Pt Pt Si Pt Pt Si Pt Pt Si Pt Pt Si Pt Pt Si Pt Pt Si Pt Pt Si Pt Pt Si Pt Pt Si Pt Pt Si Pt Pt Si Pt Pt Si Pt Pt Si Pt Pt Si Pt Pt Si Pt Pt Si Pt", "substrate_atoms": 120, "positions_from_the_learned_potential_A": [[-4.5, -6.17, 6.71], [-6.3, -4.57, 7.02], [-4.5, -6.76, 9.05], [-6.3, -8.36, 9.35], [-4.5, -4.99, 12.07], [-6.3, -6.58, 12.37], [-4.5, -8.79, 14.44], [-6.3, -7.19, 14.73], [-4.5, -6.03, 17.33], [-6.3, -4.44, 17.63], [-4.5, -6.64, 19.7], [-6.3, -8.24, 19.99], [-4.5, -4.99, 22.59], [-6.3, -6.58, 22.89], [-4.5, -8.79, 24.96], [-6.3, -7.19, 25.25], [-4.51, -6.2, 28.02], [-6.31, -4.62, 28.36], [-4.54, -6.79, 30.35], [-6.32, -8.33, 30.64], [-4.5, -1.76, 6.71], [-6.3, -0.16, 7.02], [-4.5, -2.35, 9.05], [-6.3, -3.95, 9.35], [-4.5, -0.58, 12.07], [-6.3, -2.17, 12.37], [-4.5, -4.38, 14.44], [-6.3, -2.78, 14.73], [-4.5, -1.63, 17.33], [-6.3, -0.03, 17.63], [-4.5, -2.24, 19.7], [-6.3, -3.83, 19.99], [-4.5, -0.58, 22.59], [-6.3, -2.17, 22.89], [-4.5, -4.38, 24.96], [-6.3, -2.78, 25.25], [-4.57, -1.7, 27.94], [-6.3, -0.14, 28.26], [-4.59, -2.33, 30.31], [-6.29, -3.97, 30.71], [-8.11, -6.17, 6.71], [-2.7, -4.57, 7.02], [-8.1, -6.76, 9.05], [-2.7, -8.36, 9.35], [-8.1, -4.99, 12.07], [-2.7, -6.58, 12.37], [-8.1, -8.79, 14.44], [-2.7, -7.19, 14.73], [-8.1, -6.03, 17.33], [-2.7, -4.44, 17.63], [-8.1, -6.64, 19.7], [-2.7, -8.24, 19.99], [-8.1, -4.99, 22.59], [-2.7, -6.58, 22.89], [-8.1, -8.79, 24.96], [-2.7, -7.19, 25.25], [-8.11, -6.19, 28.0], [-2.7, -4.61, 28.44], [-8.08, -6.76, 30.32], [-2.69, -8.27, 30.81], [-0.9, -1.76, 6.71], [-2.7, -0.16, 7.02], [-0.9, -2.35, 9.05], [-2.7, -3.95, 9.35], [-0.9, -0.58, 12.07], [-2.7, -2.17, 12.37], [-8.1, -4.38, 14.44], [-2.7, -2.78, 14.73], [-0.9, -1.63, 17.33], [-2.7, -0.03, 17.63], [-0.9, -2.24, 19.7], [-2.7, -3.83, 19.99], [-0.9, -0.58, 22.59], [-2.7, -2.17, 22.89], [-8.1, -4.38, 24.96], [-2.7, -2.78, 25.25], [-0.83, -1.71, 27.98], [-2.7, -0.2, 28.44], [-0.79, -2.33, 30.36], [-2.7, -3.68, 30.67], [-4.5, -10.58, 6.71], [-6.3, -8.98, 7.02], [-4.5, -11.17, 9.05], [-6.3, -12.77, 9.35], [-4.5, -9.4, 12.07], [-6.3, -10.99, 12.37], [-4.5, -13.2, 14.44], [-6.3, -11.6, 14.73], [-4.5, -10.44, 17.33], [-6.3, -8.85, 17.63], [-4.5, -11.05, 19.7], [-6.3, -12.65, 19.99], [-4.5, -9.4, 22.59], [-6.3, -10.99, 22.89], [-4.5, -13.2, 24.96], [-6.3, -11.6, 25.25], [-4.47, -10.56, 27.91], [-6.3, -8.96, 28.32], [-4.49, -11.04, 30.29], [-6.32, -12.49, 30.64], [-8.11, -10.58, 6.71], [-2.7, -8.98, 7.02], [-8.1, -11.17, 9.05], [-9.9, -12.77, 9.35], [-8.1, -9.4, 12.07], [-9.91, -10.99, 12.37], [-8.1, -13.2, 14.44], [-9.91, -11.6, 14.73], [-8.1, -10.44, 17.33], [-2.7, -8.85, 17.63], [-8.1, -11.05, 19.7], [-9.91, -12.65, 19.99], [-8.1, -9.4, 22.59], [-9.91, -10.99, 22.89], [-8.1, -13.2, 24.96], [-9.91, -11.6, 25.25], [-8.13, -10.54, 27.87], [-2.7, -8.99, 28.18], [-8.11, -11.02, 30.24], [-9.88, -12.51, 30.97], [-1.81, -1.65, 44.49], [-4.17, -12.99, 43.91], [-6.6, -12.99, 42.95], [-4.23, -12.99, 41.36], [-6.56, -12.99, 40.49], [-1.7, -1.65, 39.65], [-6.44, -12.99, 38.0], [-1.58, -1.64, 37.17], [-3.92, -12.98, 36.28], [-1.58, -1.67, 34.7], [-7.51, -3.56, 33.84], [-6.31, -13.02, 32.98], [-9.01, -12.99, 44.49], [-7.77, -11.1, 43.91], [-10.21, -11.1, 42.95], [-7.83, -11.1, 41.36], [-10.17, -11.1, 40.49], [-8.9, -12.99, 39.65], [-10.04, -11.1, 38.0], [-8.79, -12.99, 37.15], [-7.52, -11.11, 36.32], [-8.67, -13.02, 34.7], [-3.92, -1.68, 33.72], [-9.92, -11.14, 33.22], [-5.41, -11.1, 44.49], [-4.17, -9.21, 43.91], [-6.6, -9.21, 42.95], [-4.23, -9.21, 41.36], [-6.56, -9.21, 40.49], [-5.3, -11.1, 39.65], [-6.44, -9.21, 38.0], [-5.18, -11.09, 37.16], [-3.92, -9.18, 36.26], [-5.2, -11.07, 34.68], [-4.02, -13.0, 33.8], [-6.32, -9.16, 32.94], [-9.01, -9.21, 44.49], [-7.77, -7.32, 43.91], [-3.0, -7.32, 42.95], [-7.83, -7.32, 41.36], [-2.96, -7.32, 40.49], [-8.9, -9.21, 39.65], [-2.84, -7.32, 38.0], [-8.79, -9.21, 37.15], [-7.5, -7.32, 36.31], [-8.66, -9.22, 34.69], [-7.51, -11.1, 33.73], [-2.68, -7.36, 33.19], [-5.41, -7.32, 44.49], [-4.17, -5.43, 43.91], [-6.6, -5.43, 42.95], [-4.23, -5.43, 41.36], [-6.56, -5.43, 40.49], [-5.3, -7.32, 39.65], [-6.44, -5.43, 38.0], [-5.18, -7.32, 37.16], [-3.91, -5.43, 36.3], [-5.18, -7.24, 34.65], [-4.01, -9.2, 33.75], [-6.26, -5.31, 32.87], [-1.81, -5.43, 44.49], [-7.77, -3.54, 43.91], [-3.0, -3.54, 42.95], [-7.83, -3.54, 41.36], [-2.96, -3.54, 40.49], [-1.7, -5.43, 39.65], [-2.84, -3.54, 38.0], [-1.58, -5.43, 37.17], [-7.51, -3.54, 36.32], [-1.5, -5.44, 34.72], [-7.48, -7.27, 33.77], [-2.65, -3.6, 33.07], [-5.41, -3.54, 44.49], [-4.17, -1.65, 43.91], [-6.6, -1.65, 42.95], [-4.23, -1.65, 41.36], [-6.56, -1.65, 40.49], [-5.3, -3.54, 39.65], [-6.44, -1.65, 38.0], [-5.18, -3.54, 37.17], [-3.91, -1.66, 36.32], [-5.11, -3.54, 34.7], [-3.93, -5.42, 33.75], [-6.32, -1.64, 33.15]], "relaxed_positions_A": [[-4.5, -6.17, 6.71], [-6.3, -4.57, 7.02], [-4.5, -6.76, 9.05], [-6.3, -8.36, 9.35], [-4.5, -4.99, 12.07], [-6.3, -6.58, 12.37], [-4.5, -8.79, 14.44], [-6.3, -7.19, 14.73], [-4.5, -6.03, 17.33], [-6.3, -4.44, 17.63], [-4.5, -6.64, 19.7], [-6.3, -8.24, 19.99], [-4.5, -4.99, 22.59], [-6.3, -6.58, 22.89], [-4.5, -8.79, 24.96], [-6.3, -7.19, 25.25], [-4.51, -6.11, 27.92], [-6.32, -4.53, 28.27], [-4.53, -6.71, 30.26], [-6.33, -8.25, 30.63], [-4.5, -1.76, 6.71], [-6.3, -0.16, 7.02], [-4.5, -2.35, 9.05], [-6.3, -3.95, 9.35], [-4.5, -0.58, 12.07], [-6.3, -2.17, 12.37], [-4.5, -4.38, 14.44], [-6.3, -2.78, 14.73], [-4.5, -1.63, 17.33], [-6.3, -0.03, 17.63], [-4.5, -2.24, 19.7], [-6.3, -3.83, 19.99], [-4.5, -0.58, 22.59], [-6.3, -2.17, 22.89], [-4.5, -4.38, 24.96], [-6.3, -2.78, 25.25], [-4.57, -1.65, 27.91], [-6.32, -0.08, 28.17], [-4.61, -2.31, 30.27], [-6.32, -3.97, 30.66], [-8.11, -6.17, 6.71], [-2.7, -4.57, 7.02], [-8.1, -6.76, 9.05], [-2.7, -8.36, 9.35], [-8.1, -4.99, 12.07], [-2.7, -6.58, 12.37], [-8.1, -8.79, 14.44], [-2.7, -7.19, 14.73], [-8.1, -6.03, 17.33], [-2.7, -4.44, 17.63], [-8.1, -6.64, 19.7], [-2.7, -8.24, 19.99], [-8.1, -4.99, 22.59], [-2.7, -6.58, 22.89], [-8.1, -8.79, 24.96], [-2.7, -7.19, 25.25], [-8.12, -6.1, 27.9], [-2.72, -4.54, 28.36], [-8.12, -6.69, 30.24], [-2.7, -8.22, 30.69], [-0.9, -1.76, 6.71], [-2.7, -0.16, 7.02], [-0.9, -2.35, 9.05], [-2.7, -3.95, 9.35], [-0.9, -0.58, 12.07], [-2.7, -2.17, 12.37], [-8.1, -4.38, 14.44], [-2.7, -2.78, 14.73], [-0.9, -1.63, 17.33], [-2.7, -0.03, 17.63], [-0.9, -2.24, 19.7], [-2.7, -3.83, 19.99], [-0.9, -0.58, 22.59], [-2.7, -2.17, 22.89], [-8.1, -4.38, 24.96], [-2.7, -2.78, 25.25], [-0.87, -1.65, 27.93], [-2.72, -0.11, 28.43], [-0.83, -2.3, 30.31], [-2.73, -3.7, 30.65], [-4.5, -10.58, 6.71], [-6.3, -8.98, 7.02], [-4.5, -11.17, 9.05], [-6.3, -12.77, 9.35], [-4.5, -9.4, 12.07], [-6.3, -10.99, 12.37], [-4.5, -13.2, 14.44], [-6.3, -11.6, 14.73], [-4.5, -10.44, 17.33], [-6.3, -8.85, 17.63], [-4.5, -11.05, 19.7], [-6.3, -12.65, 19.99], [-4.5, -9.4, 22.59], [-6.3, -10.99, 22.89], [-4.5, -13.2, 24.96], [-6.3, -11.6, 25.25], [-4.5, -10.49, 27.88], [-6.31, -8.9, 28.3], [-4.5, -10.99, 30.26], [-6.34, -12.45, 30.64], [-8.11, -10.58, 6.71], [-2.7, -8.98, 7.02], [-8.1, -11.17, 9.05], [-9.9, -12.77, 9.35], [-8.1, -9.4, 12.07], [-9.91, -10.99, 12.37], [-8.1, -13.2, 14.44], [-9.91, -11.6, 14.73], [-8.1, -10.44, 17.33], [-2.7, -8.85, 17.63], [-8.1, -11.05, 19.7], [-9.91, -12.65, 19.99], [-8.1, -9.4, 22.59], [-9.91, -10.99, 22.89], [-8.1, -13.2, 24.96], [-9.91, -11.6, 25.25], [-8.14, -10.47, 27.85], [-2.72, -8.92, 28.16], [-8.15, -10.98, 30.22], [-9.91, -12.52, 30.84], [-1.79, -1.67, 44.51], [-4.15, -13.0, 43.93], [-6.58, -13.0, 42.97], [-4.21, -13.0, 41.38], [-6.54, -13.0, 40.51], [-1.68, -1.67, 39.67], [-6.42, -13.0, 38.02], [-1.56, -1.67, 37.18], [-3.92, -12.99, 36.3], [-1.57, -1.68, 34.7], [-7.5, -3.57, 33.85], [-6.28, -13.02, 32.99], [-8.99, -13.0, 44.51], [-7.75, -11.11, 43.93], [-10.19, -11.11, 42.97], [-7.81, -11.11, 41.38], [-10.15, -11.11, 40.51], [-8.88, -13.0, 39.67], [-10.02, -11.11, 38.02], [-8.76, -13.0, 37.17], [-7.5, -11.12, 36.32], [-8.66, -13.02, 34.71], [-3.92, -1.68, 33.72], [-9.9, -11.16, 33.18], [-5.39, -11.11, 44.51], [-4.15, -9.22, 43.93], [-6.58, -9.22, 42.97], [-4.21, -9.22, 41.38], [-6.54, -9.22, 40.51], [-5.28, -11.11, 39.67], [-6.42, -9.22, 38.02], [-5.16, -11.1, 37.17], [-3.9, -9.2, 36.27], [-5.17, -11.09, 34.67], [-3.97, -13.01, 33.83], [-6.27, -9.18, 32.94], [-8.99, -9.22, 44.51], [-7.75, -7.33, 43.93], [-2.98, -7.33, 42.97], [-7.81, -7.33, 41.38], [-2.94, -7.33, 40.51], [-8.88, -9.22, 39.67], [-2.82, -7.33, 38.02], [-8.76, -9.22, 37.16], [-7.48, -7.34, 36.3], [-8.65, -9.24, 34.67], [-7.49, -11.11, 33.73], [-2.66, -7.38, 33.12], [-5.39, -7.33, 44.51], [-4.15, -5.44, 43.93], [-6.58, -5.44, 42.97], [-4.21, -5.45, 41.38], [-6.54, -5.44, 40.51], [-5.28, -7.34, 39.67], [-6.42, -5.44, 38.02], [-5.16, -7.33, 37.16], [-3.89, -5.45, 36.31], [-5.14, -7.28, 34.64], [-3.95, -9.22, 33.77], [-6.25, -5.34, 32.91], [-1.79, -5.44, 44.51], [-7.75, -3.55, 43.93], [-2.98, -3.55, 42.97], [-7.81, -3.56, 41.38], [-2.94, -3.55, 40.51], [-1.68, -5.45, 39.67], [-2.82, -3.56, 38.02], [-1.56, -5.46, 37.17], [-7.51, -3.56, 36.32], [-1.49, -5.48, 34.68], [-7.46, -7.3, 33.74], [-2.65, -3.59, 33.07], [-5.39, -3.56, 44.51], [-4.15, -1.66, 43.93], [-6.58, -1.66, 42.97], [-4.21, -1.67, 41.38], [-6.54, -1.66, 40.51], [-5.28, -3.56, 39.67], [-6.42, -1.67, 38.02], [-5.16, -3.56, 37.17], [-3.9, -1.67, 36.33], [-5.08, -3.57, 34.7], [-3.92, -5.45, 33.74], [-6.31, -1.67, 33.19]], "largest_force_eV_per_A": 0.057}, "run_times": ["structure search with the learned potential PET-MAD and D3 (204 atoms): 478 s on 16 vCPUs (AMD EPYC).", "r²SCAN+rVV10 potentials and edges of a bulk crystal in our DFT code (8 atoms): 6 s on 16 vCPUs (Intel Xeon).", "HSE06 band edges of a bulk crystal in our DFT code (8 atoms): 6 s on 16 vCPUs (AMD EPYC).", "r²SCAN+rVV10 relaxation of a slab in our DFT code, 3 runs (84 to 204 atoms): 84 to 447 s each on 16 vCPUs (AMD EPYC, Intel Xeon).", "r²SCAN+rVV10 single point of a slab in our DFT code, 2 runs (120 to 204 atoms): 110 to 458 s each on 60 vCPUs (AMD EPYC).", "r²SCAN+rVV10 single point of a slab in our DFT code (84 atoms): 166 s on 16 vCPUs (Intel Xeon)."]}